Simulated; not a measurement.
{"formula": "Nb2V3Ge", "space_group": "P6_3/mmc", "property": "orbital make-up of the electronic states", "method": {"name": "r²SCAN, with Löwdin's projections of the states", "program": "our DFT code", "known_error": "In our tests on 61 crystals, our DFT code and VASP agreed within 0.05 eV on a centre and 1 point on a share nine times in ten, but another choice of orbitals often changes a share by 10 to 60% of itself, and typically moves a centre by 0.1 eV, or by 0.3 for an early metal's d and 0.7 for a metal's p."}, "notes": ["Our DFT code projects the states on free atoms' orbitals, made orthogonal by Löwdin's method, and our own script averages over energy, so counts and shares are approximate.", "A shell's centre is the mean energy of the middle 80% of its filled states, over all its element's atoms, and its marks are the means around their 10% and 90% points. Its count includes its share of the bonds, so a formally empty shell has one too.", "Energies are from the Fermi level, and states are counted down to −17 eV. A shell may have gaps between its marks, so its centre is a mean and needn't be a level. Weight in a distant band can pull a mark far out, and the centre too.", "Densities of states are of both spins, and are converged to about 5%, except beside narrow peaks and in dips. Those at the Fermi level are averaged over about 0.1 eV, so beside a steep edge they take in its tail.", "The rest of the states lies in shells that aren't named, such as most elements' outer s, or in no orbital, as between the atoms. Most metals' empty p shells aren't projected on, so their neighbours' counts and shares take in part of that weight."], "values": {"filled_shells": {"Nb 4d": {"electrons_per_atom": 4.3, "centre_eV": -1.77, "lower_mark_eV": -4.0, "upper_mark_eV": -0.4}, "V 3d": {"electrons_per_atom": 4.0, "centre_eV": -1.44, "lower_mark_eV": -3.4, "upper_mark_eV": -0.3}, "Ge 4s": {"electrons_per_atom": 1.3, "centre_eV": -9.6, "lower_mark_eV": -10.1, "upper_mark_eV": -6.0}, "Ge 4p": {"electrons_per_atom": 3.1, "centre_eV": -3.62, "lower_mark_eV": -5.1, "upper_mark_eV": -1.3}}, "states_at_the_fermi_level_per_eV_per_atom": 0.95, "mean_states_per_eV_per_atom_in_ranges_from_the_fermi_level": {"−1.5 to 0 eV": 1.36, "−0.3 to 0 eV": 1.15, "0 to 0.3 eV": 0.92, "0 to 1.5 eV": 0.63}, "shares_at_the_fermi_level_percent": {"V 3d": 58, "Nb 4d": 26, "Ge 4p": 4, "Ge 4s": 1, "the rest": 11}, "states_at_the_fermi_level_per_eV_per_atom_of_its_element": {"Nb 4d": 0.75, "V 3d": 1.09, "Ge 4s": 0.035, "Ge 4p": 0.25}}, "structure": {"cell": {"a": 4.936, "c": 8.517}, "sites": [["Nb", "4f", "1/3", "2/3", 0.0617], ["V", "6h", 0.8281, 0.6562, 0.25], ["Ge", "2a", 0, 0, 0]], "relaxed_in": "r²SCAN", "starting_structure": "a guess, made by putting other elements into another crystal's structure, and relaxing or resizing it with learned potentials"}, "ground_state": {"method": "r²SCAN", "program": "our DFT code", "energy_above_hull_meV_per_atom": 21, "magnetic_order": "none"}, "notes_on_the_results": {"notes": ["Within 1.5 eV of the Fermi level the density of states, per eV and atom and averaged over about 0.1 eV, is highest (1.80) at −1.35 eV. It stays above half of that from −2.03 to +0.23 eV, which reaches beyond those 1.5 eV. Within 1.5 eV of the Fermi level it is lowest (0.25) at +0.70 eV."]}, "run_times": {"this_property": ["Our DFT code, r²SCAN single point with density of states (12 atoms, 256 k-points, 1,800-point k-mesh for the density of states): 15 s on 16 vCPUs (AMD EPYC)."]}}